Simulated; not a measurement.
{"formula": "V3WS6", "space_group": "P6_322", "property": "orbital make-up of the electronic states", "method": {"name": "r²SCAN, with Löwdin's projections of the states", "program": "our DFT code", "known_error": "In our tests on 61 crystals, our DFT code and VASP agreed within 0.05 eV on a centre and 1 point on a share nine times in ten, but another choice of orbitals often changes a share by 10 to 60% of itself, and typically moves a centre by 0.1 eV, or by 0.3 for an early metal's d and 0.7 for a metal's p."}, "notes": ["Our DFT code projects the states on free atoms' orbitals, made orthogonal by Löwdin's method, and our own script averages over energy, so counts and shares are approximate.", "A shell's centre is the mean energy of the middle 80% of its filled states, over all its element's atoms, and its marks are the means around their 10% and 90% points. Its count includes its share of the bonds, so a formally empty shell has one too.", "Energies are from the valence-band top, and states are counted down to −17 eV. A shell may have gaps between its marks, so its centre is a mean and needn't be a level. Weight in a distant band can pull a mark far out, and the centre too.", "The shares of the highest filled and the lowest empty state are means over any states that are degenerate with them. Those within 0.3 eV can differ, since a flatter band nearby can outweigh that state.", "The rest of the states lies in shells that aren't named, such as most elements' outer s, or in no orbital, as between the atoms. Most metals' empty p shells aren't projected on, so their neighbours' counts and shares take in part of that weight.", "These states are calculated without spin–orbit coupling, which would split W 5d, and could mix or swap the make-up of the band edges.", "The remaining notes are on the crystal's structure and ground state.", "The ground state's band edges weren't searched for again with spin–orbit coupling, so its gap with that may be too wide. The ground state's two gaps alone don't show whether spin–orbit coupling has inverted the bands.", "r²SCAN can choose the wrong magnetic order, or give one to a crystal that really has none."], "caution": "The crystal's structure or ground state is in some doubt; see the notes after the results.", "structure": {"cell": {"a": 5.583, "c": 11.985}, "sites": [["W", "2c", "1/3", "2/3", 0.25], ["V", "2a", 0, 0, 0], ["V", "4f", "1/3", "2/3", 0.5026], ["S", "12i", 0.0026, 0.3353, 0.1224]], "relaxed_in": "r²SCAN", "starting_structure": "a guess, made by putting other elements into a known structure and scaling its cell"}, "values": {"filled_shells": {"W 5d": {"electrons_per_atom": 5.0, "centre_eV": -3.31, "lower_mark_eV": null, "upper_mark_eV": -0.3}, "V 3d": {"electrons_per_atom": 3.9, "centre_eV": -2.69, "lower_mark_eV": -7.2, "upper_mark_eV": -0.6}, "S 3p": {"electrons_per_atom": 4.5, "centre_eV": -4.67, "lower_mark_eV": -6.9, "upper_mark_eV": -2.6}}, "shares_within_0.3_eV_of_the_valence_band_top_percent": {"W 5d": 46, "V 3d": 39, "S 3p": 10, "the rest": 5}, "shares_within_0.3_eV_of_the_conduction_band_bottom_percent": {"W 5d": 47, "V 3d": 39, "S 3p": 8, "the rest": 6}, "shares_of_the_highest_filled_state_percent": {"V 3d": 78, "S 3p": 16, "the rest": 6}, "shares_of_the_lowest_empty_state_percent": {"W 5d": 56, "V 3d": 31, "S 3p": 4, "the rest": 9}}, "ground_state": {"method": "r²SCAN", "program": "our DFT code", "energy_above_hull_meV_per_atom": 234, "magnetic_order": "antiferromagnetic"}, "notes_on_the_results": {"notes": ["Part of W 5d lies far down, among the s bands, which pull its lower mark down to −9.1 eV, so that isn't given as a value.", "The remaining notes are on the crystal's structure and ground state.", "In its magnetic order, a distortion strains the crystal by up to 0.2% and shifts atoms by up to 0.01 Å, which is averaged out in the structure that is given.", "Calculated moments can open a gap as narrow as this crystal's in one that is really a metal, as r²SCAN's do in TaSe₂, though a real gap may also be wider."]}, "run_times": {"this_property": ["Our DFT code, r²SCAN single point with density of states (40 atoms, 84 k-points, 300-point k-mesh for the density of states, spin-polarised): 10 min on 16 vCPUs (AMD EPYC)."]}}